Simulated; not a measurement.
{"property": "segregation of a dopant, solute or vacancy to a planar fault", "host": "Al3Sc", "host_structure": "L1₂", "fault": "antiphase boundary on (1 1 1), with a shift of 1/2[1 -1 0]", "guest": "Pd on a site of Al", "series": ["Guests on sites of Al at the antiphase boundary on (1 1 1), with a shift of 1/2[1 -1 0] in L1₂ Al3Sc"], "definition": "A segregation energy is that of the cell with the guest at a site, less that with it at the reference, 10.6 Å from the fault's middle. A negative one means that the fault binds the guest.", "method": "r²SCAN in VASP 6.6.1, with plane waves and PAW, in a fixed periodic cell of 120 sites, in which the faults lie 24 Å apart and the guest 10.0 Å from its images. The learned potential PET-MAD, which knows no charge, relaxed 15 starts, with the guest or its neighbours pushed off each site. r²SCAN relaxed every atom, from each ideal site and from a form off it, with no shake to break a start's symmetry. It took the PAW files Sc_sv, Al and Pd, and our own optimiser moved the atoms. Any Bader charges are critic2's, on VASP's grid, and any moments are within the PAW spheres. The plane waves had a cutoff of 350 eV, with Gaussian smearing of 0.2 eV, and energies are taken to zero width. It was relaxed on 3×3×1 k-points, and its energy is on 7×7×2. Each final structure was run with and without spin, on the coarser mesh, and the lower state kept. PBEsol and RPBE repeated the main sites as single points on r²SCAN's structures, at 350 and 350 eV. The structures were scaled by 0.997 for PBEsol and 1.012 for RPBE, which brings the pure host to that functional's own volume. There is no spin–orbit coupling, and no vibration or temperature. Neighbours are listed out to 3.52 Å, or to 1.22 times the nearest one's distance if that is more. The clean fault's and the perfect crystal's values are from smaller cells, with their own meshes and cutoffs.", "known_errors": "These segregation energies haven't been checked against measurements. Wider or longer cells, or denser k-meshes, moved the energies of ten substitutional solutes in nonmagnetic elemental metals by 0.005 eV (5%) on average, and at most by 0.02. Larger cells weren't tried in compounds. A search with three times the starts and no symmetry changed one of 13 cases drawn at random, none of them an interstitial, by over 0.01 eV. That was Ni in TiN, by 0.06, which can leave its site in several directions. A metal's expansion is an estimate, corrected by the finer mesh's stress and a guessed stiffness, and can differ by 0.05 Å from its relaxed structure's. Any checks and tests that are quoted were made in another program, our DFT code, on like cells. On six nonmagnetic solutes in metals, the two programs' segregation energies differed on average by 0.005 eV (6%) in r²SCAN, and 0.006 (9%) in PBEsol and RPBE.", "segregation_energy_on_the_site_nearest_the_fault's_middle_eV": {"r2SCAN": 0.23, "PBEsol": 0.241, "RPBE": 0.243}, "agreement": "The methods agree on the sign. They span 0.013, or 5% of their mean size.", "lowest_site_near_the_fault": {"height_ang": -1.1, "segregation_energy_eV": {"r2SCAN": 0.099, "PBEsol": 0.134, "RPBE": 0.115}}, "sites": [{"height_ang": -1.05, "segregation_energy_eV": {"r2SCAN": 0.23, "PBEsol": 0.241, "RPBE": 0.243}, "r2SCAN": {"without_the_guest": {"neighbours_ang": "1 Al at 2.795, 2 Al at 2.882, 1 Sc at 2.892, 2 Al at 2.897, 1 Sc at 2.900, 1 Al at 2.917, 1 Al at 2.965, 1 Sc at 2.984, 1 Al at 2.989, 1 Sc at 3.034"}, "neighbours_ang": "1 Al at 2.745, 1 Al at 2.760, 1 Al at 2.774, 1 Al at 2.806, 1 Al at 2.846, 1 Al at 2.856, 1 Al at 2.875, 1 Al at 2.906, 1 Sc at 2.925, 1 Sc at 2.940, 1 Sc at 3.019, 1 Sc at 3.064", "move_off_the_site_ang": 0.07, "bader_charge_e": -1.9, "segregation_on_the_coarser_mesh_eV": 0.219}}, {"height_ang": -1.1, "segregation_energy_eV": {"r2SCAN": 0.099, "PBEsol": 0.134, "RPBE": 0.115}, "r2SCAN": {"without_the_guest": {"neighbours_ang": "1 Al at 2.862, 2 Al at 2.881, 2 Sc at 2.893, 2 Al at 2.898, 2 Al at 2.917, 1 Sc at 2.929, 2 Al at 2.946"}, "neighbours_ang": "1 Al at 2.562, 2 Al at 2.640, 2 Al at 2.842, 2 Al at 2.888, 2 Sc at 2.987, 2 Al at 3.214, 1 Sc at 3.244", "move_off_the_site_ang": 0.38, "bader_charge_e": -2.0, "segregation_on_the_coarser_mesh_eV": 0.075}}, {"height_ang": -3.53, "segregation_energy_eV": {"r2SCAN": 0.256}, "r2SCAN": {"without_the_guest": {"neighbours_ang": "1 Sc at 2.831, 1 Al at 2.870, 1 Al at 2.880, 3 Sc at 2.888, 2 Al at 2.897, 1 Al at 2.904, 1 Al at 2.909, 1 Al at 2.946, 1 Al at 2.965"}, "neighbours_ang": "2 Al at 2.773, 1 Al at 2.791, 2 Al at 2.815, 1 Al at 2.834, 1 Al at 2.867, 1 Sc at 2.882, 1 Al at 2.913, 1 Sc at 2.941, 1 Sc at 2.949, 1 Sc at 2.965", "move_off_the_site_ang": 0.03, "bader_charge_e": -1.9, "segregation_on_the_coarser_mesh_eV": 0.244}}, {"height_ang": -10.62, "role": "the reference", "stands_at_eV": 0.0, "r2SCAN": {"without_the_guest": {"neighbours_ang": "1 Sc at 2.883, 5 Al at 2.890, 3 Sc at 2.890, 3 Al at 2.895"}, "neighbours_ang": "6 Al at 2.801, 1 Al at 2.809, 1 Al at 2.814, 1 Sc at 2.950, 3 Sc at 2.958", "move_off_the_site_ang": 0.0, "bader_charge_e": -1.9}}, {"height_ang": -10.62, "segregation_energy_eV": {"r2SCAN": 0.0}, "r2SCAN": {"without_the_guest": {"neighbours_ang": "1 Sc at 2.883, 4 Al at 2.889, 3 Sc at 2.889, 4 Al at 2.894"}, "neighbours_ang": "5 Al at 2.801, 2 Al at 2.807, 1 Al at 2.811, 2 Sc at 2.953, 2 Sc at 2.957", "move_off_the_site_ang": 0.0, "bader_charge_e": -1.9, "segregation_on_the_coarser_mesh_eV": -0.012}}], "relaxation_volume_at_the_reference_from_the_cell's_pressure_r2SCAN_ang3": -1.5, "clean_fault_r2SCAN": {"energy_mJ_per_m2": 604, "expansion_along_the_normal_ang": 0.19, "volume_for_each_site_ang3": 17.21}, "perfect_crystal_r2SCAN": {"space_group": "Pm-3m (221)", "unstrained_cell_to_which_the_indices_refer": {"a_ang": 4.086, "b_ang": 4.086, "c_ang": 4.086, "alpha": 90.0, "beta": 90.0, "gamma": 90.0}, "bulk_modulus_at_fixed_shape_and_sites_GPa": 94}, "structures_r2SCAN": {"about": "The atoms are those nearest the guest, in Å from it, with z along the fault's normal.", "cell_ang": [[8.668, -5.004, 0.0], [0.0, 10.009, 0.0], [-1.323, -0.764, 23.809]], "at_a_height_of_-1.05_ang": ["Pd 0.000 0.000 0.000", "Al 2.744 0.026 -0.049", "Al -1.385 -0.745 2.269", "Al 1.415 -0.748 2.266", "Al 1.384 -2.441 0.005", "Al -2.845 0.051 -0.008", "Al -0.029 -1.590 -2.372", "Al 1.348 0.836 -2.399", "Al -1.470 2.507 0.012", "Sc -1.503 -2.504 -0.148", "Sc 1.410 2.574 -0.163", "Sc -1.521 0.881 -2.455", "Sc 0.014 1.764 2.504", "Al 0.026 -3.274 2.329", "Al 2.818 -1.642 -2.455", "Al -2.878 1.773 2.328", "Al 2.910 1.753 2.320", "Al -2.955 -1.637 -2.430", "Al -0.068 3.373 -2.449", "Al -4.289 -0.742 2.335", "Sc 4.280 -2.462 -0.178", "Al -0.049 -4.971 -0.031", "Sc 4.256 0.859 -2.429", "Sc 1.388 -4.140 -2.439", "Sc -2.864 -3.250 2.526", "Sc 0.045 -1.568 4.772", "Sc 2.910 -3.254 2.518", "Al 2.839 3.370 -2.451", "Sc 1.379 -0.804 -4.806", "Al -1.426 4.256 2.348"], "at_the_reference": ["Pd 0.000 0.000 0.000", "Al 2.799 -0.001 0.007", "Al 1.399 -2.427 0.007", "Al 1.394 0.815 -2.288", "Al -0.011 -1.618 -2.287", "Al -1.403 2.425 -0.003", "Al -2.803 0.000 -0.002", "Al 0.005 1.620 2.294", "Al -1.404 -0.819 2.298", "Sc 1.473 -0.854 2.408", "Sc 1.476 2.561 0.000", "Sc -1.482 -2.561 0.001", "Sc -1.482 0.853 -2.417", "Al -0.007 3.336 -2.357", "Al 2.886 -1.669 -2.362", "Al 2.884 1.668 2.366", "Al -2.894 -1.667 -2.358", "Al -0.006 -3.336 2.365", "Al -2.896 1.669 2.370", "Sc 1.430 -0.828 -4.699", "Sc 4.317 0.831 -2.352", "Sc -1.445 4.157 2.345", "Sc 1.437 -4.159 -2.352", "Sc -4.325 -0.832 2.345", "Al 2.879 3.336 -2.367", "Al 4.332 2.503 0.001", "Al -0.004 5.004 0.002", "Sc 4.333 -2.504 -0.001", "Al -2.883 -3.335 2.372", "Al 1.447 0.837 4.721"]}, "run_times": ["r²SCAN relaxation of the perfect crystal, in VASP (4 atoms): 449 s on 16 vCPUs (AMD EPYC).", "a search of a boundary's structures on the learned potential PET-MAD (40 atoms): 44 s on 16 vCPUs (AMD EPYC).", "r²SCAN relaxation of a fault, with single points of it and of the perfect crystal, in VASP (40 atoms): 6,712 s on 32 vCPUs (AMD EPYC).", "a search of a guest's sites and forms on the learned potential PET-MAD (120 atoms): 45 s on 16 vCPUs (AMD EPYC).", "r²SCAN runs of the wide cell without a guest, in VASP, 2 runs (120 atoms): 3,962 to 8,049 s each on 32 vCPUs (AMD EPYC).", "r²SCAN relaxation and single point of a guest at one site, in VASP, 10 runs (120 atoms): 6,036 to 12,718 s each on 32 vCPUs (AMD EPYC, Intel Xeon).", "PBEsol search for the perfect crystal's volume, in VASP (4 atoms): 79 s on 16 vCPUs (AMD EPYC).", "PBEsol single points on r²SCAN's structures, in VASP, 3 runs (120 atoms): 3,307 to 9,759 s each on 32 vCPUs (AMD EPYC).", "RPBE search for the perfect crystal's volume, in VASP (4 atoms): 104 s on 16 vCPUs (AMD EPYC).", "RPBE single points on r²SCAN's structures, in VASP, 3 runs (120 atoms): 3,285 to 6,810 s each on 32 vCPUs (AMD EPYC, Intel Xeon)."]}